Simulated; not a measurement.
{"formula": "Mg3B7O13F", "space_group": "R3c", "property": "orbital make-up of the electronic states", "method": {"name": "r²SCAN, with Löwdin's projections of the states", "program": "our DFT code", "known_error": "In our tests on 61 crystals, our DFT code and VASP agreed within 0.05 eV on a centre and 1 point on a share nine times in ten, but another choice of orbitals often changes a share by 10 to 60% of itself, and typically moves a centre by 0.1 eV, or by 0.3 for an early metal's d and 0.7 for a metal's p."}, "notes": ["Our DFT code projects the states on free atoms' orbitals, made orthogonal by Löwdin's method, and our own script averages over energy, so counts and shares are approximate.", "A shell's centre is the mean energy of the middle 80% of its filled states, over all its element's atoms, and its marks are the means around their 10% and 90% points. Its count includes its share of the bonds, so a formally empty shell has one too.", "What a shell has below the lowest energy that is counted, as in the 2s bands of N, O and F, is left out, so its count can be short.", "Energies are from the valence-band top, and states are counted down to −12 eV. A shell may have gaps between its marks, so its centre is a mean and needn't be a level. Weight in a distant band can pull a mark far out, and the centre too.", "The shares of the highest filled and the lowest empty state are means over any states that are degenerate with them. Those within 0.3 eV can differ, since a flatter band nearby can outweigh that state.", "The remaining notes are on the crystal's structure and ground state.", "The gap in r²SCAN is typically 20 to 30% too narrow, by our tests."], "caution": "Some of these results are doubtful; see the notes after them.", "structure": {"cell": {"a": 8.46, "c": 21.13}, "sites": [["Mg", "18b", 0.059, 0.529, 0], ["B", "6a", 0, 0, 0.1122], ["B", "18b", 0.0055, 0.4996, 0.2591], ["B", "18b", 0.1009, 0.2053, 0.4807], ["O", "6a", 0, 0, 0.4975], ["O", "18b", 0.0226, 0.4389, 0.6971], ["O", "18b", 0.0272, 0.2268, 0.9219], ["O", "18b", 0.0679, 0.3719, 0.1391], ["O", "18b", 0.1642, 0.0055, 0.6146], ["F", "6a", 0, 0, 0.3064]], "relaxed_in": "r²SCAN", "starting_structure": "a guess, made by putting other elements into another crystal's structure, and relaxing or resizing it with learned potentials"}, "values": {"filled_shells": {"B 2p": {"electrons_per_atom": 1.1, "centre_eV": -5.5, "lower_mark_eV": -7.7, "upper_mark_eV": -2.4}, "O 2p": {"electrons_per_atom": 5.0, "centre_eV": -3.27, "lower_mark_eV": -7.4, "upper_mark_eV": -0.6}, "F 2p": {"electrons_per_atom": 5.8, "centre_eV": -3.98, "lower_mark_eV": -4.6, "upper_mark_eV": -3.0}}, "shares_within_0.3_eV_of_the_valence_band_top_percent": {"O 2p": 97, "B 2p": 1, "the rest": 2}, "shares_within_0.3_eV_of_the_conduction_band_bottom_percent": {"O 2p": 6, "B 2p": 4, "the rest": 90}, "shares_of_the_highest_filled_state_percent": {"O 2p": 98, "B 2p": 1, "the rest": 1}, "shares_of_the_lowest_empty_state_percent": {"O 2p": 4, "B 2p": 3, "the rest": 93}}, "ground_state": {"method": "r²SCAN", "program": "our DFT code", "energy_above_hull_meV_per_atom": 0, "magnetic_order": "none"}, "notes_on_the_results": {"notes": ["The rest of the states lies in shells that aren't named, such as most elements' outer s, or in no orbital, as between the atoms. At the conduction-band bottom it is so large that the named shells are a poor description. Most metals' empty p shells aren't projected on, so their neighbours' counts and shares take in part of that weight."]}, "run_times": {"this_property": ["Our DFT code, r²SCAN single point with density of states (48 atoms, 4×4×4 k-mesh, 8×8×8 k-mesh for the density of states): 65 s on 16 vCPUs (AMD EPYC)."]}}